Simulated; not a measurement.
{"formula": "Ti5Sn3P", "space_group": "P6_3/mcm", "property": "orbital make-up of the electronic states", "method": {"name": "r²SCAN, with Löwdin's projections of the states", "program": "our DFT code", "known_error": "In our tests on 61 crystals, our DFT code and VASP agreed within 0.05 eV on a centre and 1 point on a share nine times in ten, but another choice of orbitals often changes a share by 10 to 60% of itself, and typically moves a centre by 0.1 eV, or by 0.3 for an early metal's d and 0.7 for a metal's p."}, "notes": ["Our DFT code projects the states on free atoms' orbitals, made orthogonal by Löwdin's method, and our own script averages over energy, so counts and shares are approximate.", "A shell's centre is the mean energy of the middle 80% of its filled states, over all its element's atoms, and its marks are the means around their 10% and 90% points. Its count includes its share of the bonds, so a formally empty shell has one too.", "Energies are from the Fermi level, and states are counted down to −17 eV. A shell may have gaps between its marks, so its centre is a mean and needn't be a level. Weight in a distant band can pull a mark far out, and the centre too.", "Densities of states are of both spins, and are converged to about 5%, except beside narrow peaks and in dips. Those at the Fermi level are averaged over about 0.1 eV, so beside a steep edge they take in its tail.", "The rest of the states lies in shells that aren't named, such as most elements' outer s, or in no orbital, as between the atoms. Most metals' empty p shells aren't projected on, so their neighbours' counts and shares take in part of that weight.", "These states are calculated without spin–orbit coupling, which would split Sn 5p."], "structure": {"cell": {"a": 8.157, "c": 5.553}, "sites": [["Ti", "4d", "1/3", "2/3", 0], ["Ti", "6g", 0.2486, 0, 0.25], ["Sn", "6g", 0.5997, 0, 0.25], ["P", "2b", 0, 0, 0]], "relaxed_in": "r²SCAN", "starting_structure": "a guess, made by putting other elements into another crystal's structure, and relaxing or resizing it with learned potentials"}, "values": {"filled_shells": {"Ti 3d": {"electrons_per_atom": 3.0, "centre_eV": -1.66, "lower_mark_eV": -5.1, "upper_mark_eV": -0.3}, "Sn 5s": {"electrons_per_atom": 1.4, "centre_eV": -7.99, "lower_mark_eV": -9.6, "upper_mark_eV": -4.5}, "Sn 5p": {"electrons_per_atom": 3.1, "centre_eV": -2.96, "lower_mark_eV": -6.0, "upper_mark_eV": -1.2}, "P 3p": {"electrons_per_atom": 3.7, "centre_eV": -4.48, "lower_mark_eV": -7.1, "upper_mark_eV": -2.1}}, "states_at_the_fermi_level_per_eV_per_atom": 0.56, "mean_states_per_eV_per_atom_in_ranges_from_the_fermi_level": {"−1.5 to 0 eV": 0.75, "−0.3 to 0 eV": 0.69, "0 to 0.3 eV": 0.55, "0 to 1.5 eV": 0.93}, "shares_at_the_fermi_level_percent": {"Ti 3d": 88, "Sn 5p": 5, "P 3p": 2, "the rest": 4}, "states_at_the_fermi_level_per_eV_per_atom_of_its_element": {"Ti 3d": 0.9, "Sn 5s": 0.005, "Sn 5p": 0.081, "P 3p": 0.12}}, "ground_state": {"method": "r²SCAN", "program": "our DFT code", "energy_above_hull_meV_per_atom": 0, "magnetic_order": "none"}, "notes_on_the_results": {"notes": ["Within 1.5 eV of the Fermi level the density of states, per eV and atom and averaged over about 0.1 eV, is highest (1.51) at +1.20 eV. Within 1.5 eV of the Fermi level it is lowest (0.49) at −0.85 eV."]}, "run_times": {"this_property": ["Our DFT code, r²SCAN single point with density of states (18 atoms, 175 k-points, 1,200-point k-mesh for the density of states): 30 s on 16 vCPUs (AMD EPYC)."]}}